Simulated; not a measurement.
{"material": "P2₁/c Mg₃P₂O₈(011) on R-3m RbNdS₂(10-14)", "family": "junctions of semiconductors and insulators", "design": {"substrate": "RbNdS2", "film": "Mg3P2O8", "fit": 1}, "method": "One abrupt interface between two stoichiometric slabs in vacuum, at 0 K, with the film strained to the substrate. Indices are on the axes of each space group's standard setting. Each crystal was relaxed beforehand in r²SCAN+rVV10 in VASP. The learned potential PET-MAD ranked its faces and endings, and with D3 chose the arrangement, and but for magnetic metals and some other magnets set the film's thinning and inner displacements and each slab's far face, which DFT holds as they are. r²SCAN+rVV10 in our DFT code (PAW, 480 eV, dipole correction) relaxed up to 6 Å on each side of the interface, and the same atoms of each slab alone, for up to three pairs of endings. The values are those of the pair with the highest work of separation less the cost of its two cuts, which is the potential's less what the bare slabs gain in DFT. Band edges are those of the unstrained bulk crystals in HSE06, plus any spin–orbit shift from r²SCAN in VASP, lined up by the atoms' potentials in each slab's middle, and followed to the interface along any field there.", "check_against_measurements": {"summary": "The valence offsets were compared with published measurements on 103 pairs, whatever face was measured, and the conduction offsets on 40, many of them derived from measured gaps. They were 0.91 and 0.93 eV off (root mean square). Half of the valence offsets were within 0.38 eV, but 19 missed by over 1 eV, and the worst by 3.9 eV. Sorted afterwards, those with a face that is said to be made neutral by a partly filled plane, or with a warning of a field, did no better than predicting no change, and those with a gap of over 6 eV were about 1.2 eV off. The work and the dipole are unchecked. About a fifth of the library was added after this comparison: most of its magnets, ordered alloys and semimetals, every crystal of over 24 atoms, and those with Pr, Nd or a noble gas.", "properties": {"valence offset": {"bar": "missed, with a mean error in a change of 0.92 eV, against a bar of 0.35 and 1.76 for predicting no change", "least_change_taken_as_resolved": "0.95 eV"}, "conduction offset": {"bar": "missed, with a mean error in a change of 0.70 eV, against a bar of 0.35 and 1.42 for predicting no change", "least_change_taken_as_resolved": "0.95 eV"}}}, "warnings": ["The 4f electrons of Nd are held in the core, as for a trivalent atom, by pslibrary's PAW files with an added f projector that was set by agreement with VASP.", "In real RbNdS₂, 4f levels can lie inside this gap, which may then be narrower, and neither code has them.", "Only those faces of Mg₃P₂O₈ that have small cells were tried, so it may have one of lower energy.", "Nothing tests how far the two crystals would react in time, or whether this interface could be grown. Other faces, endings or oxygen contents can give very different values."], "caution": "Some of these results are doubtful; see the notes after them.", "substrate": {"formula": "RbNdS2", "space_group": "R-3m", "lattice_lengths_A": [4.196, 4.196, 22.913], "face": "(10-14)", "cells_in_the_ending": 1, "outer_planes_before_relaxing": "RbNdS, S at 0.4 Å", "on_the_relaxed_bare_face": "each element's outermost atom lies at a depth of 0.0 Å for Rb, 0.0 Å for S and 0.4 Å for Nd", "hse06_gap_eV": 3.08, "r2scan_rvv10_gap_without_spin_orbit_coupling_eV": 2.53, "spin_orbit_coupling_included": true, "bare_ionisation_energy_eV": 5.21, "bare_electron_affinity_eV": 2.14}, "film": {"formula": "Mg3P2O8", "space_group": "P2_1/c", "lattice_lengths_A": [5.07, 8.137, 8.786], "face": "(011)", "cells_in_the_ending": 1, "outer_planes_before_relaxing": "O, MgO at 1.0 Å, P at 1.3 Å, O₂ at 1.8 Å", "on_the_relaxed_bare_face": "each element's outermost atom lies at a depth of 0.0 Å for O, 0.9 Å for Mg and 1.2 Å for P", "note": "The lattice lengths are the unstrained crystal's, and the bare levels the strained film's.", "hse06_gap_eV": 7.24, "r2scan_rvv10_gap_without_spin_orbit_coupling_eV": 5.93, "spin_orbit_coupling_included": false, "bare_ionisation_energy_eV": 9.14, "bare_electron_affinity_eV": 1.9}, "fit": "2 cells of Mg₃P₂O₈(011) on 3 of RbNdS₂(10-14), with [100] along [3-2-1-1], in 113.8 Å² and 280 atoms; the film is strained by +3.2% and −1.8% in the plane and −0.2% along its normal", "values": {"valence_offset_eV": -2.71, "conduction_offset_eV": 1.46, "work_of_separation_J_per_m2": 0.49, "shortest_distance_across_A": 2.33, "interface_dipole_eV": 1.22, "alignment": "straddling (type I), with the lower conduction edge in RbNdS₂ and the higher valence edge in RbNdS₂"}, "standard_errors": {}, "definitions": {"valence_offset_eV": "The film's valence edge less the substrate's.", "conduction_offset_eV": "The film's conduction edge less the substrate's.", "work_of_separation_J_per_m2": "The energy to part the interface into two relaxed slabs, with the film still strained.", "shortest_distance_across_A": "The shortest distance between an atom of the substrate and one of the film.", "interface_dipole_eV": "How far joining raises the film's levels against the substrate's, from where a common vacuum level puts them."}, "search": ["the learned potential PET-MAD, with D3's dispersion, relaxed 32 placings, and has a work of separation of 0.51 J/m² for this one", "RbNdS₂ ends, before relaxing and in one cell of its face, in RbNdS, S at 0.4 Å", "Mg₃P₂O₈ ends, before relaxing and in one cell of its face, in O, MgO at 1.0 Å, P at 1.3 Å, O₂ at 1.8 Å", "the potential has no spin, and was given La in place of Nd"], "other_endings": [], "bonding": "shortest distance across 2.33 Å (O–Nd, the film's atom first); contacts within 1.17 times their covalent radii and 0.7 Å of both atoms' shortest: O–Nd 0.9 per nm² at 2.33 Å, Mg–S 2.6 per nm² at 2.56–2.68 Å, O–Rb 5.3 per nm² at 2.70–3.31 Å, P–Rb 1.8 per nm² at 3.53–3.80 Å", "structure": {"cell_A": [[4.196, 9.045, 0.0], [-8.392, 9.045, 0.0], [0.0, 0.0, 53.76]], "symbols": "S Rb Nd S S Rb Nd S S Rb Nd S S Rb Nd S S Rb Nd S S Rb Nd S S Rb Nd S S Rb Nd S S Rb Nd S S Rb Nd S S Rb Nd S S Rb Nd S S Rb Nd S S Rb Nd S S Rb Nd S S Rb Nd S S Rb Nd S S Rb Nd S O Mg O P O O Mg O O O O P Mg Mg P O O O O Mg O O O P O Mg Mg O P O O O Mg O O O O P Mg Mg P O O O O Mg O O O P O Mg Mg O P O O O Mg O O O O P Mg Mg P O O O O Mg O O O P O Mg Mg O P O O O Mg O O O O P Mg Mg P O O O O Mg O O P O Mg O O Mg O P O O Mg O O O O P Mg Mg P O O O O Mg O O O P O Mg Mg O P O O O Mg O O O O P Mg Mg P O O O O Mg O O O P O Mg Mg O P O O O Mg O O O O P Mg Mg P O O O O Mg O O O P O Mg Mg O P O O O Mg O O O O P Mg Mg P O O O O Mg O O P O Mg O", "substrate_atoms": 72, "positions_from_the_learned_potential_A": [[-4.19, 10.76, 6.56], [-6.29, 8.16, 6.57], [-2.1, 12.59, 6.87], [-4.19, 5.56, 6.92], [-2.1, 12.76, 9.67], [0.0, 10.2, 9.82], [-4.2, 5.73, 9.8], [-6.29, 7.67, 10.0], [-4.2, 14.84, 12.74], [-2.1, 12.25, 12.95], [-6.29, 7.73, 12.95], [-0.0, 9.66, 13.15], [-6.29, 7.74, 15.81], [-4.2, 5.15, 16.01], [0.0, 9.67, 16.01], [-2.1, 11.61, 16.22], [-4.16, 9.71, 18.9], [-6.27, 7.27, 19.47], [-2.11, 11.69, 19.22], [-4.21, 4.66, 19.52], [-2.1, 11.8, 22.1], [-3.95, 8.99, 23.81], [-4.22, 4.71, 22.39], [-2.12, 15.57, 23.23], [0.0, 1.72, 6.56], [2.1, 8.16, 6.57], [-6.29, 12.59, 6.87], [-4.19, 14.61, 6.92], [-6.29, 12.76, 9.67], [-4.19, 10.2, 9.82], [-4.2, 14.78, 9.8], [2.1, 7.67, 10.0], [0.0, 5.79, 12.74], [-6.29, 12.25, 12.95], [2.1, 7.73, 12.95], [-4.2, 9.66, 13.15], [2.1, 7.74, 15.81], [-4.2, 14.2, 16.01], [-4.2, 9.67, 16.01], [-6.29, 11.61, 16.22], [-0.03, 0.66, 18.95], [2.11, 7.13, 19.02], [-6.25, 11.63, 19.14], [-4.15, 13.69, 19.39], [-6.21, 11.65, 21.96], [-0.03, 0.08, 22.49], [-4.27, 13.71, 22.26], [2.07, 6.48, 22.09], [0.0, 10.76, 6.56], [-2.09, 8.16, 6.57], [-2.1, 3.55, 6.87], [0.0, 5.56, 6.92], [-2.1, 3.72, 9.67], [0.0, 1.15, 9.82], [-0.0, 5.73, 9.8], [-2.1, 7.67, 10.0], [-4.2, 5.79, 12.74], [-2.1, 3.21, 12.95], [-2.1, 7.73, 12.95], [-0.0, 0.62, 13.15], [-2.1, 7.74, 15.81], [0.0, 5.15, 16.01], [0.0, 0.63, 16.01], [-2.1, 2.57, 16.22], [-0.01, 9.72, 18.9], [-2.11, 7.18, 19.21], [-2.13, 2.61, 19.16], [-0.05, 4.54, 19.12], [-2.2, 2.7, 22.15], [-0.06, 9.15, 22.08], [0.08, 4.6, 21.95], [-2.01, 6.59, 22.5], [-3.24, 3.98, 47.2], [-1.17, 6.78, 46.27], [-0.95, 14.42, 46.22], [-3.76, 4.78, 46.01], [-2.79, 5.93, 45.63], [0.32, 5.84, 45.52], [-2.43, 14.51, 45.1], [0.44, 12.78, 44.84], [-4.68, 8.11, 44.39], [-4.42, 14.22, 44.39], [-2.9, 16.28, 44.38], [0.42, 5.77, 44.01], [-2.83, 6.99, 43.85], [-4.93, 16.06, 43.72], [-6.12, 8.3, 43.87], [-0.71, 2.35, 43.51], [3.04, 8.93, 43.49], [-0.98, 5.91, 43.32], [-4.11, 5.85, 42.75], [-0.99, 4.06, 42.54], [-6.11, 8.24, 42.33], [-0.84, 12.65, 42.04], [-4.66, 15.74, 41.77], [-4.09, 4.75, 41.68], [-2.68, 4.16, 41.49], [-4.58, 7.33, 41.32], [-6.74, 9.4, 40.88], [-0.22, 3.57, 40.69], [3.27, 7.46, 40.51], [-4.54, 5.51, 40.4], [-4.14, 17.62, 40.12], [-5.25, 8.53, 39.89], [-1.93, 3.6, 39.71], [-5.14, 15.41, 39.43], [0.22, 6.26, 38.9], [0.39, 12.29, 38.8], [-2.15, 5.29, 38.76], [-5.16, 8.5, 38.36], [-0.04, 0.66, 38.33], [-4.23, 5.19, 38.33], [-1.21, 6.4, 38.31], [-2.12, 14.13, 37.91], [-4.66, 7.14, 37.86], [-6.59, 8.64, 37.76], [2.97, 8.53, 37.23], [-2.34, 15.82, 36.95], [-1.13, 6.37, 36.77], [1.97, 6.32, 36.54], [-3.94, 4.87, 36.27], [2.95, 7.44, 36.16], [-4.05, 15.85, 35.97], [0.37, 5.5, 35.78], [0.31, 12.09, 35.37], [-5.76, 6.26, 35.18], [-4.37, 5.63, 34.99], [2.51, 8.2, 34.89], [-3.4, 6.74, 34.61], [-0.3, 6.7, 34.38], [-3.28, 15.33, 34.2], [-0.19, 13.58, 33.92], [-5.33, 8.95, 33.39], [-5.15, 14.98, 33.29], [-3.5, 17.02, 33.24], [-0.22, 6.67, 32.84], [-3.48, 7.88, 32.82], [2.81, 7.88, 32.82], [-6.75, 9.09, 32.8], [-1.37, 3.26, 32.4], [0.28, 5.3, 32.35], [-1.64, 6.81, 32.25], [-4.68, 6.7, 31.72], [-1.59, 4.95, 31.44], [-6.67, 9.06, 31.26], [-1.47, 13.54, 31.03], [3.11, 7.56, 30.76], [-4.7, 5.6, 30.65], [-3.3, 4.97, 30.46], [-5.18, 8.19, 30.27], [-5.25, 14.79, 29.85], [-0.86, 4.31, 29.63], [2.64, 8.32, 29.49], [-5.16, 6.37, 29.38], [3.61, 9.46, 29.11], [-3.69, 13.95, 28.86], [-2.55, 4.48, 28.62], [2.61, 7.22, 28.43], [1.6, 11.68, 27.8], [-0.31, 13.17, 27.64], [-2.84, 6.19, 27.67], [-3.74, 13.87, 27.32], [-0.8, 1.49, 27.36], [-4.93, 6.03, 27.44], [-1.93, 7.37, 27.24], [-2.74, 14.86, 26.73], [-5.25, 7.81, 26.64], [-7.19, 9.29, 26.56], [0.07, 4.74, 26.67], [-3.02, 16.45, 25.56], [-1.89, 7.45, 25.72], [-0.75, 2.57, 25.63], [0.19, 3.79, 25.48], [3.56, 7.69, 25.02], [-0.54, 6.56, 24.67], [-0.3, 4.63, 24.27], [-1.14, 8.5, 47.2], [0.93, 11.31, 46.27], [-3.05, 9.9, 46.22], [-1.66, 9.3, 46.01], [-0.69, 10.45, 45.63], [2.42, 10.36, 45.52], [-4.52, 9.99, 45.1], [-1.66, 8.26, 44.84], [-2.59, 12.63, 44.39], [-6.52, 9.7, 44.39], [-5.0, 11.76, 44.38], [2.52, 10.3, 44.01], [-0.73, 11.51, 43.85], [-7.03, 11.53, 43.72], [-4.02, 12.82, 43.87], [1.39, 6.88, 43.51], [0.94, 4.41, 43.49], [1.12, 10.43, 43.32], [-2.01, 10.37, 42.75], [1.11, 8.58, 42.54], [-4.01, 12.76, 42.33], [-2.94, 8.13, 42.04], [-6.76, 11.22, 41.77], [-1.99, 9.27, 41.68], [-0.58, 8.68, 41.49], [-2.48, 11.86, 41.32], [-4.64, 13.92, 40.88], [1.88, 8.1, 40.69], [1.17, 2.94, 40.51], [-2.44, 10.03, 40.4], [-6.24, 13.09, 40.12], [-3.15, 13.05, 39.89], [0.16, 8.12, 39.71], [-7.24, 10.89, 39.43], [2.32, 10.78, 38.9], [-1.71, 7.76, 38.8], [-0.05, 9.81, 38.76], [-3.07, 13.02, 38.36], [2.06, 5.19, 38.33], [-2.14, 9.71, 38.33], [0.89, 10.92, 38.31], [-4.22, 9.61, 37.91], [-2.56, 11.66, 37.86], [-4.49, 13.16, 37.76], [0.87, 4.01, 37.23], [-4.44, 11.3, 36.95], [0.97, 10.89, 36.77], [-0.13, 1.8, 36.54], [-1.84, 9.39, 36.27], [0.85, 2.91, 36.16], [-6.15, 11.33, 35.97], [2.46, 10.02, 35.78], [-1.79, 7.57, 35.37], [-3.67, 10.79, 35.18], [-2.27, 10.15, 34.99], [0.41, 3.68, 34.89], [-1.3, 11.26, 34.61], [1.8, 11.22, 34.38], [-5.38, 10.81, 34.2], [-2.29, 9.05, 33.92], [-3.23, 13.47, 33.39], [-7.25, 10.45, 33.29], [-5.6, 12.5, 33.24], [1.88, 11.19, 32.84], [-1.38, 12.4, 32.82], [0.71, 3.36, 32.82], [-4.65, 13.61, 32.8], [0.73, 7.78, 32.4], [2.38, 9.83, 32.35], [0.46, 11.33, 32.25], [-2.58, 11.22, 31.72], [0.51, 9.47, 31.44], [-4.57, 13.58, 31.26], [-3.57, 9.01, 31.03], [1.01, 3.04, 30.76], [-2.6, 10.13, 30.65], [-1.2, 9.49, 30.46], [-3.08, 12.71, 30.27], [-7.33, 10.22, 29.83], [1.25, 8.95, 29.67], [0.58, 3.77, 29.47], [-3.07, 10.91, 29.39], [1.5, 4.93, 29.14], [-5.9, 9.19, 28.73], [-0.43, 9.09, 28.61], [0.69, 2.65, 28.38], [-0.51, 7.23, 27.87], [-2.46, 8.69, 27.83], [-0.75, 10.71, 27.48], [-5.81, 9.14, 27.18], [1.27, 6.16, 27.37], [-2.84, 10.6, 27.47], [0.23, 11.84, 27.07], [-4.84, 10.27, 26.75], [-3.43, 12.42, 26.88], [-5.19, 14.07, 26.86], [2.17, 9.3, 26.44], [-5.51, 12.11, 26.56], [0.38, 11.89, 25.55], [1.16, 7.16, 25.54], [2.18, 8.29, 25.28], [-6.8, 12.32, 25.22], [1.86, 11.0, 24.65], [1.74, 9.14, 24.06]], "relaxed_positions_A": [[-4.19, 10.76, 6.56], [-6.29, 8.16, 6.57], [-2.1, 12.59, 6.87], [-4.19, 5.56, 6.92], [-2.1, 12.76, 9.67], [0.0, 10.2, 9.82], [-4.2, 5.73, 9.8], [-6.29, 7.67, 10.0], [-4.2, 14.84, 12.74], [-2.1, 12.25, 12.95], [-6.29, 7.73, 12.95], [0.0, 9.66, 13.15], [-6.29, 7.74, 15.81], [-4.2, 5.15, 16.01], [0.0, 9.67, 16.01], [-2.1, 11.61, 16.22], [-4.18, 9.71, 18.86], [-6.28, 7.24, 19.3], [-2.12, 11.63, 19.14], [-4.22, 4.6, 19.4], [-2.1, 11.78, 21.98], [-3.9, 8.83, 23.84], [-4.24, 4.67, 22.16], [-2.14, 15.47, 23.15], [0.0, 1.72, 6.56], [2.1, 8.16, 6.57], [-6.29, 12.59, 6.87], [-4.19, 14.61, 6.92], [-6.29, 12.76, 9.67], [-4.19, 10.2, 9.82], [-4.2, 14.78, 9.8], [2.1, 7.67, 10.0], [0.0, 5.79, 12.74], [-6.29, 12.25, 12.95], [2.1, 7.73, 12.95], [-4.2, 9.66, 13.15], [2.1, 7.74, 15.81], [-4.2, 14.2, 16.01], [-4.2, 9.67, 16.01], [-6.29, 11.61, 16.22], [-0.03, 0.66, 18.92], [2.08, 7.12, 18.99], [-6.27, 11.58, 19.08], [-4.17, 13.62, 19.29], [-6.23, 11.66, 21.89], [-0.07, 0.03, 22.44], [-4.28, 13.65, 22.05], [2.05, 6.42, 22.08], [0.0, 10.76, 6.56], [-2.09, 8.16, 6.57], [-2.1, 3.55, 6.87], [0.0, 5.56, 6.92], [-2.1, 3.72, 9.67], [0.0, 1.15, 9.82], [-0.0, 5.73, 9.8], [-2.1, 7.67, 10.0], [-4.2, 5.79, 12.74], [-2.1, 3.21, 12.95], [-2.1, 7.73, 12.95], [0.0, 0.62, 13.15], [-2.1, 7.74, 15.81], [0.0, 5.15, 16.01], [0.0, 0.63, 16.01], [-2.1, 2.57, 16.22], [-0.01, 9.72, 18.86], [-2.11, 7.17, 19.16], [-2.12, 2.57, 19.07], [-0.04, 4.48, 19.1], [-2.22, 2.69, 22.04], [-0.07, 9.12, 22.06], [0.09, 4.55, 21.88], [-2.01, 6.5, 22.44], [-3.22, 3.93, 47.16], [-1.15, 6.74, 46.22], [-0.93, 14.38, 46.17], [-3.74, 4.73, 45.96], [-2.77, 5.88, 45.59], [0.34, 5.79, 45.48], [-2.41, 14.46, 45.05], [0.45, 12.74, 44.79], [-4.67, 8.06, 44.34], [-4.41, 14.17, 44.34], [-2.89, 16.23, 44.34], [0.44, 5.73, 43.97], [-2.81, 6.94, 43.8], [-4.91, 16.01, 43.67], [-6.11, 8.25, 43.83], [-0.69, 2.31, 43.46], [3.05, 8.88, 43.45], [-0.96, 5.86, 43.28], [-4.1, 5.8, 42.71], [-0.97, 4.01, 42.49], [-6.09, 8.19, 42.29], [-0.83, 12.61, 41.99], [-4.64, 15.69, 41.72], [-4.07, 4.7, 41.63], [-2.66, 4.11, 41.45], [-4.57, 7.29, 41.28], [-6.72, 9.35, 40.84], [-0.2, 3.53, 40.65], [3.29, 7.41, 40.46], [-4.52, 5.46, 40.35], [-4.13, 17.57, 40.08], [-5.23, 8.48, 39.85], [-1.92, 3.55, 39.67], [-5.12, 15.36, 39.39], [0.23, 6.21, 38.86], [0.41, 12.24, 38.76], [-2.14, 5.24, 38.71], [-5.15, 8.45, 38.31], [-0.02, 0.62, 38.29], [-4.22, 5.14, 38.29], [-1.19, 6.35, 38.27], [-2.1, 14.09, 37.87], [-4.65, 7.09, 37.82], [-6.57, 8.59, 37.72], [2.98, 8.48, 37.19], [-2.32, 15.78, 36.91], [-1.11, 6.32, 36.73], [1.99, 6.28, 36.5], [-3.92, 4.82, 36.23], [2.96, 7.39, 36.12], [-4.04, 15.8, 35.93], [0.38, 5.45, 35.74], [0.32, 12.04, 35.33], [-5.75, 6.22, 35.14], [-4.36, 5.58, 34.95], [2.52, 8.15, 34.84], [-3.38, 6.69, 34.57], [-0.29, 6.65, 34.34], [-3.27, 15.28, 34.16], [-0.18, 13.53, 33.88], [-5.31, 8.91, 33.34], [-5.14, 14.93, 33.24], [-3.48, 16.98, 33.2], [-0.2, 6.62, 32.8], [-3.47, 7.83, 32.78], [2.83, 7.83, 32.78], [-6.74, 9.04, 32.75], [-1.35, 3.21, 32.36], [0.3, 5.26, 32.31], [-1.63, 6.76, 32.21], [-4.66, 6.65, 31.68], [-1.57, 4.9, 31.39], [-6.66, 9.01, 31.22], [-1.46, 13.49, 30.99], [3.12, 7.51, 30.71], [-4.68, 5.56, 30.6], [-3.29, 4.92, 30.41], [-5.16, 8.14, 30.23], [-5.25, 14.73, 29.8], [-0.85, 4.28, 29.6], [2.66, 8.26, 29.44], [-5.14, 6.32, 29.34], [3.63, 9.38, 29.06], [-3.68, 13.89, 28.81], [-2.52, 4.45, 28.56], [2.62, 7.15, 28.39], [1.62, 11.65, 27.76], [-0.28, 13.15, 27.6], [-2.82, 6.17, 27.62], [-3.72, 13.83, 27.27], [-0.81, 1.44, 27.3], [-4.91, 6.0, 27.39], [-1.9, 7.32, 27.18], [-2.72, 14.84, 26.71], [-5.22, 7.78, 26.57], [-7.17, 9.26, 26.51], [0.05, 4.71, 26.57], [-3.03, 16.41, 25.5], [-1.84, 7.39, 25.66], [-0.76, 2.51, 25.56], [0.18, 3.73, 25.41], [3.56, 7.72, 24.98], [-0.52, 6.46, 24.62], [-0.3, 4.53, 24.18], [-1.12, 8.45, 47.16], [0.95, 11.26, 46.22], [-3.03, 9.85, 46.17], [-1.64, 9.26, 45.96], [-0.67, 10.4, 45.59], [2.43, 10.31, 45.48], [-4.51, 9.94, 45.05], [-1.65, 8.21, 44.79], [-2.57, 12.58, 44.34], [-6.51, 9.65, 44.34], [-4.99, 11.71, 44.34], [2.54, 10.25, 43.97], [-0.72, 11.46, 43.8], [-7.01, 11.49, 43.67], [-4.01, 12.78, 43.83], [1.4, 6.83, 43.46], [0.95, 4.36, 43.45], [1.14, 10.38, 43.28], [-2.0, 10.32, 42.71], [1.13, 8.54, 42.49], [-3.99, 12.72, 42.29], [-2.93, 8.08, 41.99], [-6.74, 11.17, 41.72], [-1.98, 9.22, 41.63], [-0.56, 8.63, 41.45], [-2.47, 11.81, 41.28], [-4.62, 13.88, 40.84], [1.89, 8.05, 40.65], [1.19, 2.89, 40.46], [-2.42, 9.98, 40.35], [-6.23, 13.05, 40.08], [-3.13, 13.0, 39.85], [0.18, 8.07, 39.67], [-7.22, 10.84, 39.39], [2.33, 10.74, 38.86], [-1.69, 7.72, 38.76], [-0.04, 9.76, 38.71], [-3.05, 12.98, 38.31], [2.08, 5.14, 38.29], [-2.12, 9.66, 38.29], [0.91, 10.87, 38.27], [-4.2, 9.56, 37.87], [-2.55, 11.61, 37.82], [-4.47, 13.11, 37.72], [0.88, 3.96, 37.19], [-4.42, 11.26, 36.91], [0.99, 10.84, 36.73], [-0.11, 1.75, 36.5], [-1.82, 9.34, 36.23], [0.86, 2.87, 36.12], [-6.13, 11.28, 35.93], [2.48, 9.97, 35.74], [-1.78, 7.52, 35.33], [-3.65, 10.74, 35.14], [-2.26, 10.1, 34.95], [0.42, 3.63, 34.84], [-1.28, 11.22, 34.57], [1.81, 11.17, 34.34], [-5.36, 10.76, 34.16], [-2.28, 9.01, 33.88], [-3.21, 13.43, 33.34], [-7.24, 10.41, 33.24], [-5.58, 12.45, 33.2], [1.9, 11.15, 32.8], [-1.37, 12.35, 32.78], [0.73, 3.31, 32.78], [-4.64, 13.56, 32.75], [0.74, 7.73, 32.36], [2.4, 9.78, 32.31], [0.47, 11.28, 32.21], [-2.56, 11.17, 31.68], [0.53, 9.42, 31.39], [-4.56, 13.53, 31.22], [-3.56, 8.97, 30.99], [1.03, 2.99, 30.71], [-2.58, 10.08, 30.6], [-1.19, 9.45, 30.41], [-3.06, 12.66, 30.23], [-7.31, 10.17, 29.76], [1.27, 8.9, 29.63], [0.58, 3.72, 29.42], [-3.06, 10.86, 29.35], [1.52, 4.86, 29.07], [-5.86, 9.16, 28.68], [-0.39, 9.05, 28.55], [0.65, 2.59, 28.35], [-0.48, 7.18, 27.82], [-2.41, 8.66, 27.77], [-0.73, 10.68, 27.45], [-5.78, 9.1, 27.13], [1.29, 6.1, 27.3], [-2.81, 10.56, 27.42], [0.25, 11.81, 27.03], [-4.81, 10.24, 26.69], [-3.38, 12.39, 26.8], [-5.16, 14.03, 26.79], [2.14, 9.19, 26.5], [-5.42, 12.08, 26.4], [0.4, 11.85, 25.51], [1.17, 7.11, 25.48], [2.17, 8.28, 25.27], [-6.8, 12.25, 25.17], [1.85, 11.06, 24.51], [1.72, 9.16, 24.08]], "largest_force_eV_per_A": 0.062}, "notes_on_the_results": {"warnings": ["The joined cell has rearranged, moving an atom of Rb in RbNdS₂ by 1.7 Å, and another search could end elsewhere."]}, "run_times": ["structure search with the learned potential PET-MAD and D3 (280 atoms): 1,444 s on 16 vCPUs (AMD EPYC).", "r²SCAN+rVV10 potentials and edges of a bulk crystal in our DFT code, 2 runs (4 to 26 atoms): 6 to 7 s each on 16 vCPUs (AMD EPYC).", "HSE06 band edges of a bulk crystal in our DFT code (4 atoms): 14 s on 16 vCPUs (AMD EPYC).", "HSE06 band edges of a bulk crystal in our DFT code (26 atoms): 28 s on 16 vCPUs (Intel Xeon).", "r²SCAN+rVV10 relaxation of a slab in our DFT code, 3 runs (72 to 280 atoms): 72 to 1,158 s each on 16 vCPUs (AMD EPYC).", "r²SCAN+rVV10 single point of a slab in our DFT code, 3 runs (72 to 280 atoms): 22 to 232 s each on 16 vCPUs (AMD EPYC)."]}